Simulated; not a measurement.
{"formula": "La2Mo3O12", "space_group": "P-42_1m", "property": "surface energy and band edges", "of": {"face": "(1 0 1)", "termination": "O, with O at 0.20 Å and O at 0.49 Å beneath it as cut"}, "method": {"name": "r²SCAN on a slab", "program": "dft"}, "notes": ["The cut breaks 7.8 La–O (2.38 to 2.56 Å) bonds per nm², for the two new faces together.", "The slab is bare and stoichiometric. A learned potential (PET-OMat) chose its cut and starting positions, from which r²SCAN relaxed it.", "The remaining notes are on the crystal's structure and ground state.", "In a wide-gap oxide of Ti, V, Nb, Ta, Mo or W, the gap in r²SCAN is typically 0 to 15% below the measured edge of absorption, by our tests."], "caution": "Some of these results are doubtful; see the notes after them.", "structure": {"cell": {"a": 7.67, "c": 10.978}, "sites": [["La", "4e", 0.1911, 0.6911, 0.262], ["Mo", "2a", 0, 0, 0], ["Mo", "4e", 0.2101, 0.7101, 0.6447], ["O", "4e", 0.1984, 0.6984, 0.4854], ["O", "4e", 0.3701, 0.8701, 0.6887], ["O", "8f", 0.0065, 0.7739, 0.7025], ["O", "8f", 0.0419, 0.8174, 0.0931]], "relaxed_in": "r²SCAN", "starting_structure": "a guess, made by putting other elements into another crystal's structure, and relaxing or resizing it with learned potentials", "slab": {"atoms": 68, "thickness_A": 12.6, "surface_cell": {"a": 7.67, "b": 13.39, "gamma": 90.0}}}, "values": {"surface_energy_J_per_m2": null, "ionisation_energy_eV": null, "electron_affinity_eV": null}, "ground_state": {"method": "r²SCAN", "program": "dft", "energy_above_hull_meV_per_atom": 16, "magnetic_order": "none"}, "notes_on_the_results": {"notes": ["More than 3.5 Å below the face, neighbouring atoms move 0.5 Å against each other as the slab relaxes, so it may no longer be a piece of this crystal. So its figures are unreliable, and none is given as a value.", "The remaining notes are on the crystal's structure and ground state.", "The crystal lies 16 meV per atom above another structure of this formula, in space group C2/c."], "on_the_method": {"known_error": "None applies, since it gives no value."}}, "run_times": {"this_property": ["The learned potential PET-OMat, first guess at the structure, which DFT may not use (34 atoms): 14 s on 4 vCPUs (AMD EPYC).", "The learned potential PET-OMat, screening and relaxations of candidate slabs, 5 runs: from 2.0 min (at most 128 atoms, 1 face) to 8.9 min (at most 200 atoms, 3 faces) on 16 vCPUs (AMD EPYC), summing to 27 min.", "r²SCAN relaxation in a fixed cell, 5 runs (cell with vacuum): from 15 s (34 atoms, 9 k-points, 5 steps) to 2.1 min (102 atoms, 6 k-points, 11 steps) on 16 vCPUs (AMD EPYC), summing to 5.0 min.", "r²SCAN single point, 7 runs: from 18 s (68 atoms, 9 k-points, cell with vacuum) to 9.9 min (102 atoms, 40 k-points, cell with vacuum) on 16 vCPUs, summing to 16 min.", "r²SCAN single point, 5 runs (34 atoms): from 18 s (4 k-points, cell with vacuum) to 28 s (24 k-points) on 4 vCPUs (AMD EPYC), summing to 2.0 min.", "r²SCAN single point with band energies, 2 runs (cell with vacuum): 34 s (68 atoms, 9 k-points, bands at 10 k-points) and 2.2 min (102 atoms, 6 k-points, bands at 14 k-points) on 16 vCPUs (AMD EPYC).", "r²SCAN single point with band energies, 2 runs (34 atoms, bands at 1 k-point): 13 s (8 k-points) and 18 s (18 k-points) on 4 vCPUs (AMD EPYC).", "HSE06 single point with band energies (34 atoms, 8 k-points, bands at 2 k-points): 54 s on 16 vCPUs (AMD EPYC).", "HSE06 single point (34 atoms, 4 k-points, cell with vacuum): 27 s on 16 vCPUs (AMD EPYC).", "Together these used 14 vCPU-hours.", "These runs were for 4 cuts of its faces together."]}}